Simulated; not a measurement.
{"material": "P2₁/m TaSe₃(001) on P-4m2 Ga₂AsP(100) [zincblende (110)]", "family": "metals on semiconductors and insulators", "design": {"substrate": "Ga2AsP", "film": "TaSe3", "fit": 1}, "method": "One abrupt interface between two stoichiometric slabs in vacuum, at 0 K, with the film strained to the substrate. Indices are on the axes of each space group's standard setting. Each crystal was relaxed beforehand in r²SCAN+rVV10 in VASP. The learned potential PET-MAD ranked its faces and endings, and with D3 chose the arrangement, and but for magnetic metals and some other magnets set the film's thinning and inner displacements and each slab's far face, which DFT holds as they are. r²SCAN+rVV10 in our DFT code (PAW, 480 eV, dipole correction) relaxed up to 6 Å on each side of the interface, and the same atoms of each slab alone, for up to three pairs of endings. The values are those of the pair with the highest work of separation less the cost of its two cuts, which is the potential's less what the bare slabs gain in DFT. Band edges are those of the unstrained bulk crystals in HSE06, plus any spin–orbit shift from r²SCAN in VASP, lined up by the atoms' potentials in each slab's middle, and followed to the interface along any field there.", "check_against_measurements": {"summary": "The barriers were compared with published measurements on 249 pairs, whatever face was measured and with a pair's two barriers related by its measured gap, and were 0.45 eV off for electrons and 0.53 for holes (root mean square), with the largest misses on wide gaps. Their differences between two substrates under one metal beat predicting none, though for electrons only narrowly without the gaps of over 5 eV, but those between two metals on one substrate didn't: they were 0.44 eV off against 0.38, though 70% of those measured at 0.2 eV or more had the right sign. The works were compared with those of 62 pairs, mostly from liquid drops on ceramics or glass and then raised by 28% (the median by which the solid metals' calculated surface energies exceed their liquids' measured surface tensions), and were 0.76 J/m² too high on average, most of all on nitrides, SiC and diamond, and their differences were worse than predicting none (1.04 against 0.54 J/m²). The dipole is unchecked. Where two metals' barriers were calculated to differ by 0.65 eV or more, the measured difference was typically a third of that, so a ranking of metals is the calculation's, and may not hold in real contacts. The 25 electron barriers that were calculated at 0.6 eV or less, with 1.5 eV or more for holes, were 0.5 eV too low on average. About a fifth of the library was added after this comparison: most of its magnets, ordered alloys and semimetals, every crystal of over 24 atoms, and those with Pr, Nd or a noble gas. Eleven electron barriers with those metals, seven of them Cr's, were then 0.77 eV off, or 0.43 without Cr on BN, which was 2.2 eV too low. Three more were stopped unfinished.", "properties": {"electron barrier": {"bar": "missed, with an error in a change of substrate of 0.63 eV, against a bar of 0.40 and 1.31 for predicting no change", "least_change_taken_as_resolved": "0.65 eV"}, "hole barrier": {"bar": "missed, with an error in a change of substrate of 0.80 eV, against a bar of 0.40 and 1.71 for predicting no change", "least_change_taken_as_resolved": "0.8 eV"}}, "failed": {"a barrier's change between two metals on one substrate": "an error of 0.44 eV, against a bar of 0.40 and 0.38 for predicting no change", "work of separation": "an error in a change of 1.04 J/m², against a bar of 0.45 and 0.54 for predicting no change"}}, "known_limit": "Against measurements of liquid metals on crystals with a gap, this method's works of separation did worse than predicting no change. They are those of ideal, clean faces, and can be many times the measured ones, above all on diamond, SiC and nitrides.", "warnings": ["Under this face, Ga₂AsP's ordered cell has planes with unlike shares of As and P, where a random alloy's are alike. So its bare levels and the values belong to this ordering and ending, and needn't be the alloy's.", "Ga₂AsP is a small ordered cell, which stands for a crystal whose mixed atoms are usually disordered. Its gap and band edges may differ from a random one's by a few tenths of an eV.", "Nothing tests how far the two crystals would react in time, or whether this interface could be grown. Other faces, endings or oxygen contents can give very different values."], "caution": "Some of these results are doubtful; see the notes after them.", "substrate": {"formula": "Ga2AsP", "space_group": "P-4m2", "lattice_lengths_A": [3.912, 3.912, 5.561], "face": "(100)", "cells_in_the_ending": 1, "outer_planes_before_relaxing": "GaP, GaAs at 2.0 Å", "on_the_relaxed_bare_face": "each element's outermost atom lies at a depth of 0.0 Å for P, 0.5 Å for Ga and 2.1 Å for As", "hse06_gap_eV": 1.76, "r2scan_rvv10_gap_without_spin_orbit_coupling_eV": 1.45, "spin_orbit_coupling_included": true, "bare_ionisation_energy_eV": 5.4, "bare_electron_affinity_eV": 3.64}, "film": {"formula": "TaSe3", "space_group": "P2_1/m", "lattice_lengths_A": [9.876, 3.516, 10.539], "face": "(001)", "cells_in_the_ending": 1, "outer_planes_before_relaxing": "Se, Se₂ at 0.6 Å, Ta at 1.1 Å, Ta at 2.5 Å", "on_the_relaxed_bare_face": "each element's outermost atom lies at a depth of 0.0 Å for Se and 1.5 Å for Ta", "note": "The lattice lengths are the unstrained crystal's, and the bare levels the strained film's.", "bare_work_function_eV": 5.62}, "fit": "2 cells of TaSe₃(001) on 3 of Ga₂AsP(100), with [010] along [011], in 65.3 Å² and 136 atoms; the film is strained by −2.7% and −3.4% in the plane and +3.4% along its normal", "values": {"electron_barrier_eV": 0.91, "hole_barrier_eV": 0.85, "work_of_separation_J_per_m2": 0.44, "shortest_distance_across_A": 2.32, "interface_dipole_eV": 1.07}, "standard_errors": {}, "definitions": {"electron_barrier_eV": "The substrate's conduction edge less the Fermi level.", "hole_barrier_eV": "The Fermi level less the substrate's valence edge.", "work_of_separation_J_per_m2": "The energy to part the interface into two relaxed slabs, with the film still strained.", "shortest_distance_across_A": "The shortest distance between an atom of the substrate and one of the film.", "interface_dipole_eV": "How far joining raises the film's levels against the substrate's, from where a common vacuum level puts them."}, "search": ["the learned potential PET-MAD, with D3's dispersion, relaxed 32 placings of 2 pairs of endings, and has a work of separation of 0.54 J/m² for this one", "Ga₂AsP ends, before relaxing and in one cell of its face, in GaP, GaAs at 2.0 Å", "TaSe₃ ends, before relaxing and in one cell of its face, in Se, Se₂ at 0.6 Å, Ta at 1.1 Å, Ta at 2.5 Å", "Ga₂AsP's indices are on its ordered cell's axes, and its (100) is the (110) face of its parent zincblende"], "other_endings": ["in the same DFT with Ga₂AsP ending in GaAs, GaP at 2.0 Å, which ranks 0.11 J/m² behind: electron barrier 0.58 eV, hole barrier 1.18 eV, dipole +1.42 eV and work of separation 0.33 J/m², with a bare ionisation energy of 5.38 eV for Ga₂AsP and Se–As nearest across (its joined cell's furthest atom, of Se, moved 0.63 Å; less sure, for a slab that may have changed form)"], "bonding": "shortest distance across 2.32 Å (Se–P, the film's atom first); contacts within 1.17 times their covalent radii and 0.7 Å of both atoms' shortest: Se–P 1.5 per nm² at 2.32 Å, Se–Ga 3.1 per nm² at 2.48–2.79 Å", "structure": {"cell_A": [[3.912, 5.561, 0.0], [-7.824, 5.561, 0.0], [0.0, 0.0, 57.6]], "symbols": "Ga As Ga P Ga As Ga P Ga As Ga P Ga As Ga P Ga As Ga P Ga As Ga P Ga As Ga P Ga As Ga P Ga As Ga P Ga As Ga P Ga As Ga P Ga As Ga P Ga As Ga P Ga As Ga P Ga As Ga P Ga As Ga P Ga As Ga P Ga As Ga P Se Se Se Ta Ta Se Se Se Se Se Se Ta Ta Se Se Se Se Se Se Ta Ta Se Se Se Se Se Se Ta Ta Se Se Se Se Se Se Ta Ta Se Se Se Se Se Se Ta Ta Se Se Se Se Se Se Ta Ta Se Se Se Se Se Se Ta Ta Se Se Se", "substrate_atoms": 72, "positions_from_the_learned_potential_A": [[-5.87, 4.55, 7.74], [-3.91, 5.73, 7.0], [-3.91, 7.0, 9.12], [-1.95, 8.34, 9.27], [-1.95, 9.71, 11.22], [-3.91, 5.6, 11.16], [-3.91, 7.0, 13.15], [-1.96, 8.34, 13.15], [-1.96, 9.68, 15.1], [-3.91, 5.56, 15.1], [-3.91, 7.0, 17.06], [-1.96, 8.34, 17.06], [-1.96, 9.68, 19.02], [-3.91, 5.56, 19.02], [-3.91, 7.0, 20.97], [-1.96, 8.34, 20.97], [-1.96, 9.68, 22.93], [-3.91, 5.56, 22.93], [-3.9, 6.98, 24.88], [-1.96, 8.35, 24.86], [-1.99, 9.67, 26.83], [-3.93, 5.53, 26.86], [-3.87, 7.35, 28.42], [-1.95, 8.52, 28.85], [1.96, 4.55, 7.74], [0.0, 0.17, 7.0], [0.01, 1.43, 9.12], [-5.86, 8.34, 9.27], [1.96, 4.15, 11.22], [0.0, 0.04, 11.16], [0.0, 1.44, 13.15], [-5.87, 8.34, 13.15], [1.96, 4.12, 15.1], [0.0, 0.0, 15.1], [0.0, 1.44, 17.06], [-5.87, 8.34, 17.06], [1.96, 4.12, 19.02], [0.0, 0.0, 19.02], [0.0, 1.44, 20.97], [-5.87, 8.34, 20.97], [1.96, 4.12, 22.93], [0.0, 0.0, 22.93], [0.01, 1.43, 24.91], [-5.86, 8.33, 24.86], [1.97, 4.08, 26.83], [-0.01, 0.01, 26.9], [0.17, 1.6, 28.75], [2.03, 2.96, 28.88], [-1.96, 4.55, 7.74], [0.0, 5.73, 7.0], [0.01, 7.0, 9.12], [-1.95, 2.78, 9.27], [-1.95, 4.15, 11.22], [0.0, 5.6, 11.16], [0.0, 7.0, 13.15], [-1.96, 2.78, 13.15], [-1.96, 4.12, 15.1], [0.0, 5.56, 15.1], [0.0, 7.0, 17.06], [-1.96, 2.78, 17.06], [-1.96, 4.12, 19.02], [0.0, 5.56, 19.02], [0.0, 7.0, 20.97], [-1.96, 2.78, 20.97], [-1.96, 4.12, 22.93], [0.0, 5.56, 22.93], [-0.02, 6.99, 24.88], [-1.97, 2.76, 24.88], [-1.97, 4.12, 26.82], [-0.0, 5.5, 26.81], [-0.17, 7.04, 28.63], [-1.98, 2.66, 28.75], [-3.18, 10.36, 50.6], [2.1, 6.59, 49.74], [-1.18, 6.82, 49.37], [2.7, 4.09, 49.1], [0.62, 7.63, 47.65], [-3.34, 10.48, 47.41], [-1.92, 7.34, 47.09], [1.17, 5.17, 46.97], [0.7, 7.58, 44.89], [3.77, 5.42, 44.8], [-2.57, 7.8, 44.41], [1.23, 5.12, 44.2], [-0.79, 8.64, 42.7], [3.03, 5.89, 42.49], [-0.2, 6.13, 42.13], [-3.11, 8.19, 41.55], [-0.46, 8.4, 39.88], [-3.38, 10.46, 39.31], [1.22, 5.15, 38.95], [-2.78, 7.96, 38.74], [3.01, 5.92, 37.23], [-1.01, 8.8, 37.03], [0.47, 5.63, 36.63], [-4.28, 9.02, 36.54], [3.11, 5.86, 34.46], [-1.64, 9.24, 34.41], [-0.22, 6.09, 34.04], [-4.16, 8.94, 33.79], [1.59, 6.9, 32.4], [-2.33, 9.72, 32.08], [2.2, 4.44, 31.74], [-0.46, 6.29, 30.97], [-5.13, 7.58, 50.6], [0.14, 3.81, 49.74], [-3.13, 4.04, 49.37], [0.74, 1.31, 49.1], [-1.33, 4.85, 47.65], [-5.3, 7.69, 47.41], [-3.88, 4.56, 47.09], [-0.79, 2.39, 46.97], [-1.26, 4.8, 44.89], [1.82, 2.64, 44.8], [-4.53, 5.02, 44.41], [-0.72, 2.34, 44.2], [-2.75, 5.86, 42.7], [1.08, 3.11, 42.49], [-2.15, 3.35, 42.13], [-5.06, 5.41, 41.55], [-2.42, 5.62, 39.88], [-5.34, 7.68, 39.31], [-0.74, 2.37, 38.95], [-4.74, 5.18, 38.74], [1.05, 3.14, 37.23], [-2.96, 6.01, 37.03], [-1.49, 2.85, 36.63], [-6.24, 6.24, 36.54], [1.14, 3.05, 34.44], [-3.59, 6.45, 34.42], [-2.23, 3.39, 33.91], [-6.12, 6.15, 33.77], [-0.31, 4.11, 32.37], [-4.32, 6.97, 32.06], [0.18, 1.62, 31.61], [-2.43, 3.54, 30.85]], "relaxed_positions_A": [[-5.87, 4.55, 7.74], [-3.91, 5.73, 7.0], [-3.91, 7.0, 9.12], [-1.95, 8.34, 9.27], [-1.95, 9.71, 11.22], [-3.91, 5.6, 11.16], [-3.91, 7.0, 13.15], [-1.96, 8.34, 13.15], [-1.96, 9.68, 15.1], [-3.91, 5.56, 15.1], [-3.91, 7.0, 17.06], [-1.96, 8.34, 17.06], [-1.96, 9.68, 19.02], [-3.91, 5.56, 19.02], [-3.91, 7.0, 20.97], [-1.96, 8.34, 20.97], [-1.96, 9.68, 22.93], [-3.91, 5.56, 22.93], [-3.9, 6.99, 24.89], [-1.96, 8.35, 24.87], [-1.98, 9.68, 26.83], [-3.92, 5.54, 26.88], [-3.86, 7.37, 28.45], [-1.92, 8.54, 28.86], [1.96, 4.55, 7.74], [0.0, 0.17, 7.0], [0.01, 1.43, 9.12], [-5.86, 8.34, 9.27], [1.96, 4.15, 11.22], [0.0, 0.04, 11.16], [0.0, 1.44, 13.15], [-5.87, 8.34, 13.15], [1.96, 4.12, 15.1], [0.0, 0.0, 15.1], [0.0, 1.44, 17.06], [-5.87, 8.34, 17.06], [1.96, 4.12, 19.02], [0.0, 0.0, 19.02], [0.0, 1.44, 20.97], [-5.87, 8.34, 20.97], [1.96, 4.12, 22.93], [0.0, 0.0, 22.93], [0.01, 1.44, 24.92], [-5.85, 8.34, 24.86], [1.99, 4.09, 26.83], [0.0, 0.03, 26.92], [0.19, 1.6, 28.81], [2.04, 2.98, 28.88], [-1.96, 4.55, 7.74], [0.0, 5.73, 7.0], [0.01, 7.0, 9.12], [-1.95, 2.78, 9.27], [-1.95, 4.15, 11.22], [0.0, 5.6, 11.16], [0.0, 7.0, 13.15], [-1.96, 2.78, 13.15], [-1.96, 4.12, 15.1], [0.0, 5.56, 15.1], [0.0, 7.0, 17.06], [-1.96, 2.78, 17.06], [-1.96, 4.12, 19.02], [0.0, 5.56, 19.02], [0.0, 7.0, 20.97], [-1.96, 2.78, 20.97], [-1.96, 4.12, 22.93], [0.0, 5.56, 22.93], [-0.01, 7.0, 24.88], [-1.96, 2.76, 24.89], [-1.96, 4.13, 26.83], [0.01, 5.49, 26.8], [-0.14, 7.05, 28.6], [-1.96, 2.65, 28.73], [-3.2, 10.37, 50.6], [2.08, 6.6, 49.74], [-1.2, 6.82, 49.38], [2.68, 4.1, 49.1], [0.6, 7.64, 47.66], [-3.36, 10.48, 47.41], [-1.94, 7.35, 47.09], [1.14, 5.18, 46.97], [0.67, 7.58, 44.9], [3.75, 5.42, 44.8], [-2.6, 7.81, 44.42], [1.21, 5.13, 44.21], [-0.82, 8.65, 42.7], [3.01, 5.9, 42.49], [-0.22, 6.14, 42.13], [-3.13, 8.2, 41.56], [-0.49, 8.41, 39.88], [-3.41, 10.47, 39.31], [1.19, 5.16, 38.95], [-2.8, 7.97, 38.74], [2.98, 5.93, 37.23], [-1.03, 8.8, 37.03], [0.44, 5.64, 36.63], [-4.3, 9.03, 36.54], [3.11, 5.84, 34.45], [-1.65, 9.24, 34.47], [-0.24, 6.11, 34.01], [-4.15, 8.93, 33.77], [1.57, 6.89, 32.36], [-2.35, 9.74, 32.06], [2.19, 4.46, 31.74], [-0.5, 6.31, 30.95], [-5.16, 7.59, 50.6], [0.12, 3.82, 49.74], [-3.16, 4.04, 49.38], [0.72, 1.32, 49.1], [-1.36, 4.86, 47.66], [-5.32, 7.7, 47.41], [-3.9, 4.57, 47.09], [-0.81, 2.4, 46.97], [-1.28, 4.8, 44.9], [1.79, 2.64, 44.8], [-4.55, 5.03, 44.42], [-0.75, 2.35, 44.21], [-2.77, 5.87, 42.7], [1.05, 3.12, 42.49], [-2.18, 3.36, 42.13], [-5.09, 5.42, 41.56], [-2.44, 5.63, 39.88], [-5.36, 7.69, 39.31], [-0.76, 2.38, 38.95], [-4.76, 5.19, 38.74], [1.03, 3.15, 37.23], [-2.99, 6.02, 37.03], [-1.51, 2.86, 36.63], [-6.26, 6.25, 36.54], [1.14, 3.05, 34.43], [-3.61, 6.46, 34.48], [-2.22, 3.37, 33.88], [-6.1, 6.13, 33.76], [-0.31, 4.13, 32.35], [-4.33, 6.97, 32.03], [0.17, 1.63, 31.6], [-2.43, 3.55, 30.82]], "largest_force_eV_per_A": 0.047}, "notes_on_the_results": {"warnings": ["In the joined cell, through much of the slab of TaSe₃, some distances between neighbours have changed by about 0.3 Å beyond any strain, so it may no longer have the structure that is named."]}, "run_times": ["structure search with the learned potential PET-MAD and D3 (136 atoms): 366 s on 16 vCPUs (AMD EPYC).", "r²SCAN+rVV10 potentials and edges of a bulk crystal in our DFT code (4 atoms): 7 s on 16 vCPUs (Intel Xeon).", "HSE06 band edges of a bulk crystal in our DFT code (4 atoms): 6 s on 16 vCPUs (AMD EPYC).", "r²SCAN+rVV10 relaxation of a slab in our DFT code, 5 runs (64 to 136 atoms): 40 to 534 s each on 16 vCPUs (AMD EPYC).", "r²SCAN+rVV10 single point of a slab in our DFT code, 2 runs (136 atoms): 233 to 261 s each on 60 vCPUs (AMD EPYC).", "r²SCAN+rVV10 single point of a slab in our DFT code, 3 runs (64 to 72 atoms): 100 to 134 s each on 16 vCPUs (AMD EPYC, Intel Xeon)."]}